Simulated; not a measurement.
{"formula": "Tl4Zr6CCl18", "space_group": "C2/m", "property": "orbital make-up of the electronic states", "method": {"name": "r²SCAN+rVV10, with Löwdin's projections of the states", "program": "our DFT code", "known_error": "In our tests on 61 crystals, our DFT code and VASP agreed within 0.05 eV on a centre and 1 point on a share nine times in ten, but another choice of orbitals often changes a share by 10 to 60% of itself, and typically moves a centre by 0.1 eV, or by 0.3 for an early metal's d and 0.7 for a metal's p."}, "notes": ["Our DFT code projects the states on free atoms' orbitals, made orthogonal by Löwdin's method, and our own script averages over energy, so counts and shares are approximate.", "A shell's centre is the mean energy of the middle 80% of its filled states, over all its element's atoms, and its marks are the means around their 10% and 90% points. Its count includes its share of the bonds, so a formally empty shell has one too.", "Energies are from the valence-band top, and states are counted down to −17 eV. A shell may have gaps between its marks, so its centre is a mean and needn't be a level. Weight in a distant band can pull a mark far out, and the centre too.", "The shares of the highest filled and the lowest empty state are means over any states that are degenerate with them. Those within 0.3 eV can differ, since a flatter band nearby can outweigh that state.", "The rest of the states lies in shells that aren't named, such as most elements' outer s, or in no orbital, as between the atoms. Most metals' empty p shells aren't projected on, so their neighbours' counts and shares take in part of that weight.", "These states are calculated without spin–orbit coupling, which would split Tl 6p.", "The remaining notes are on the crystal's structure and ground state.", "The gap of a halide in r²SCAN+rVV10 is typically 25 to 35% too narrow, by our tests."], "values": {"filled_shells": {"Tl 6s": {"electrons_per_atom": 2.0, "centre_eV": -4.44, "lower_mark_eV": -6.2, "upper_mark_eV": -1.8}, "Tl 6p": {"electrons_per_atom": 0.7, "centre_eV": null, "lower_mark_eV": null, "upper_mark_eV": -2.5}, "Zr 4d": {"electrons_per_atom": 2.8, "centre_eV": null, "lower_mark_eV": null, "upper_mark_eV": 0.0}, "C 2p": {"electrons_per_atom": 3.2, "centre_eV": -3.17, "lower_mark_eV": -4.6, "upper_mark_eV": -2.5}, "Cl 3p": {"electrons_per_atom": 5.4, "centre_eV": -4.02, "lower_mark_eV": -5.5, "upper_mark_eV": -2.5}}, "shares_within_0.3_eV_of_the_valence_band_top_percent": {"Zr 4d": 84, "Cl 3p": 12, "Tl 6p": 1, "the rest": 2}, "shares_within_0.3_eV_of_the_conduction_band_bottom_percent": {"Zr 4d": 68, "Cl 3p": 23, "Tl 6p": 4, "the rest": 5}, "shares_of_the_highest_filled_state_percent": {"Zr 4d": 81, "Cl 3p": 15, "Tl 6s": 1, "the rest": 2}, "shares_of_the_lowest_empty_state_percent": {"Zr 4d": 67, "Cl 3p": 21, "Tl 6p": 6, "the rest": 6}}, "structure": {"cell": {"a": 10.592, "b": 16.355, "c": 9.576, "beta": 115.71}, "sites": [["Tl", "8j", 0.1016, 0.3409, 0.3268], ["Zr", "4i", 0.1167, 0, 0.8466], ["Zr", "8j", 0.1478, 0.0984, 0.1528], ["C", "2a", 0, 0, 0], ["Cl", "4g", 0, 0.2184, 0], ["Cl", "4i", 0.2528, 0, 0.6783], ["Cl", "4i", 0.331, 0, 0.3378], ["Cl", "8j", 0.0345, 0.1102, 0.3357], ["Cl", "8j", 0.1845, 0.2872, 0.6688], ["Cl", "8j", 0.2068, 0.39, 0.9995]], "relaxed_in": "r²SCAN+rVV10", "starting_structure": "a guess, made by putting other elements into another crystal's structure, and relaxing or resizing it with learned potentials"}, "ground_state": {"method": "r²SCAN+rVV10", "program": "our DFT code", "energy_above_hull_meV_per_atom": 0, "magnetic_order": "none"}, "notes_on_the_results": {"notes": ["Part of Tl 6p lies far down, among the s bands, which pull its lower mark down to −16.0 eV, and can pull its centre too, which comes out at −6.51 eV, so neither is given as a value.", "Part of Zr 4d lies far down, among the s bands, which pull its lower mark down to −10.4 eV, and can pull its centre too, which comes out at −3.31 eV, so neither is given as a value."]}, "run_times": {"this_property": ["Our DFT code, r²SCAN+rVV10 single point with density of states (29 atoms, 3×3×3 k-mesh, 7×7×7 k-mesh for the density of states): 3.3 min on 16 vCPUs (Intel Xeon)."]}}